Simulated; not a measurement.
{"series": "Pairs of Mn on a site of Ga with a defect on a site of N in wurtzite GaN, at the charge 0", "what_changes": "the partner", "about": "These values are gathered from the members' own records, and the series may have further members that aren't given here. A pair of members is compared in the methods that have both. The methods disagree on it if two put it in opposite orders, each by more than any stated margin, and it's otherwise too close to tell if one is within that margin. Signs are counted likewise. A percentage is null where the mean size is within the margin. Agreement between methods doesn't show that they're right.", "quantities": [{"quantity": "the relaxation volume, in Å³", "methods_and_checks": ["Plane-wave PAW DFT, from supercells' stresses, with each method on its own lattice. Against measurements, and as a share of their mean size, HSE06 missed the volumes of 12 dopants in Si, Ge, GaAs and diamond by 20% on average, the pressure shifts of 16 levels in Si, Ge, GaAs and InP by 19%, and the traceless dipoles of 6 defects in Si and diamond by 26%, with every clear sign right. Most of those levels' shifts are largely the band's own. No other host was checked, and so no oxide or nitride."], "members": [{"member": "As on a site of N", "HSE06": 17.0, "DD-r²SCAN": 17.0, "r²SCAN": 16.7}, {"member": "O on a site of N", "HSE06": 4.0, "DD-r²SCAN": 4.0, "r²SCAN": 3.7}, {"member": "P on a site of N", "HSE06": 14.3, "DD-r²SCAN": 14.4, "r²SCAN": 14.1}, {"member": "S on a site of N", "HSE06": 15.5, "DD-r²SCAN": 15.5, "r²SCAN": 15.2}, {"member": "a vacancy of N", "HSE06": -0.2, "DD-r²SCAN": -0.2, "r²SCAN": -1.3}], "agreement": {"margin": 0.7, "all methods": {"on_each_member's_sign": {"agree": 4, "disagree": 0, "too_close_to_tell": 1}, "on_each_pair's_order": {"agree": 10, "disagree": 0}}, "DD-r²SCAN against HSE06": {"on_each_member's_sign": {"agree": 4, "disagree": 0, "too_close_to_tell": 1}, "on_each_pair's_order": {"agree": 10, "disagree": 0}, "mean_difference": 0.02, "mean_absolute_difference_as_percent_of_the_mean_size": 0.2, "mean_absolute_difference_in_changes_between_members_as_percent_of_their_mean_size": 0.4}, "r²SCAN against HSE06": {"on_each_member's_sign": {"agree": 4, "disagree": 0, "too_close_to_tell": 1}, "on_each_pair's_order": {"agree": 10, "disagree": 0}, "mean_difference": -0.44, "mean_absolute_difference_as_percent_of_the_mean_size": 4.3, "mean_absolute_difference_in_changes_between_members_as_percent_of_their_mean_size": 3.9}}}]}